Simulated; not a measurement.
{"series": "Core-level shifts of the host's atoms around a guest on a site of In next to a vacancy of In in crystalline InGaZnO₄, with Ga and Zn ordered in rows", "what_changes": "the guest and the charge, and with them at times the shape or the kind of site", "about": "These values are gathered from the members' own records, and the series may have further members that aren't given here. A pair of members is compared in the methods that have both. The methods disagree on it if two put it in opposite orders, each by more than any stated margin, and it's otherwise too close to tell if one is within that margin. Signs are counted likewise. A percentage is null where the mean size is within the margin. Agreement between methods doesn't show that they're right.", "quantities": [{"quantity": "the O 1s shift of any O that is bonded to H, or else of the defect's own O, or else of the one whose bonds it changes most, or if our count of bonds finds none, of the one within 5.5 Å that has the largest initial-state shift, against its own site in the perfect crystal (or, if it's on none, the mean of the sites), in eV", "methods_and_checks": ["Each is a ΔSCF shift in VASP, with a whole core hole, on r²SCAN's structure in a cell of 168 sites, and is positive for a higher binding energy. A small v is a vacancy. This method missed its lab check: r²SCAN's shifts of hosts' atoms were a mean 56% off those measured for the same bonds at surfaces, at interfaces and in films, mostly too large at charged defects and too small at neutral ones, and its shifts of guests were 89% off. That of Si–H in silicon had the wrong sign, and no metal's line was checked."], "members": [{"member": "Hf_In–v_In(-2)", "note": "The O is on or near a site of its own, 2.0 Å from the nearest part of the defect, and has 1 Zn at 1.92 Å, 1 Hf at 1.97 Å and 1 In at 2.13 Å. The empty site of In is of kind 2 of 2, which has 6 O at 2.15 to 2.21 Å in the perfect crystal. The site of In that holds Hf is of kind 1 of 2, which has 6 O at 2.17 to 2.23 Å in the perfect crystal.", "r²SCAN": -0.95, "HSE06": -0.98, "PBEsol": -0.94}, {"member": "Sn_In–v_In(-2)", "note": "The O is on or near a site of its own, 2.0 Å from the nearest part of the defect, and has 1 Zn at 1.92 Å, 1 Sn at 1.99 Å and 1 In at 2.11 Å. The empty site of In is of kind 2 of 2, which has 6 O at 2.15 to 2.21 Å in the perfect crystal. The site of In that holds Sn is of kind 1 of 2, which has 6 O at 2.17 to 2.23 Å in the perfect crystal.", "r²SCAN": -0.93, "HSE06": -0.94, "PBEsol": -0.92}, {"member": "W_In–v_In(0)", "note": "The O is on or near a site of its own, 1.8 Å from the nearest part of the defect, and has 1 W at 1.83 Å, 1 Ga at 2.07 Å and 1 In at 2.43 Å. The empty site of In is of kind 2 of 2, which has 6 O at 2.15 to 2.21 Å in the perfect crystal. The site of In that holds W is of kind 1 of 2, which has 6 O at 2.17 to 2.23 Å in the perfect crystal. Another O's initial-state shift in r²SCAN is the other way, -1.27 eV against this one's +1.08.", "r²SCAN": 0.87, "HSE06": 0.95, "PBEsol": 0.76}], "agreement": {"margin": 0.1, "all methods": {"on_each_member's_sign": {"agree": 3, "disagree": 0}, "on_each_pair's_order": {"agree": 2, "disagree": 0, "too_close_to_tell": 1}}, "HSE06 against r²SCAN": {"on_each_member's_sign": {"agree": 3, "disagree": 0}, "on_each_pair's_order": {"agree": 2, "disagree": 0, "too_close_to_tell": 1}, "mean_difference": 0.0133, "mean_absolute_difference_as_percent_of_the_mean_size": 4.4, "mean_absolute_difference_in_changes_between_members_as_percent_of_their_mean_size": 6.0}, "PBEsol against r²SCAN": {"on_each_member's_sign": {"agree": 3, "disagree": 0}, "on_each_pair's_order": {"agree": 2, "disagree": 0, "too_close_to_tell": 1}, "mean_difference": -0.03, "mean_absolute_difference_as_percent_of_the_mean_size": 4.7, "mean_absolute_difference_in_changes_between_members_as_percent_of_their_mean_size": 6.6}}}]}